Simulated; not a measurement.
{"formula": "Ca2HfH8", "space_group": "Imm2", "property": "orbital make-up of the electronic states", "method": {"name": "r²SCAN, with Löwdin's projections of the states", "program": "our DFT code", "known_error": "In our tests on 61 crystals, our DFT code and VASP agreed within 0.05 eV on a centre and 1 point on a share nine times in ten, but another choice of orbitals often changes a share by 10 to 60% of itself, and typically moves a centre by 0.1 eV, or by 0.3 for an early metal's d and 0.7 for a metal's p."}, "notes": ["Our DFT code projects the states on free atoms' orbitals, made orthogonal by Löwdin's method, and our own script averages over energy, so counts and shares are approximate.", "A shell's centre is the mean energy of the middle 80% of its filled states, over all its element's atoms, and its marks are the means around their 10% and 90% points. Its count includes its share of the bonds, so a formally empty shell has one too.", "Energies are from the valence-band top, and states are counted down to −12 eV, or −17 for Hf 5d. A shell may have gaps between its marks, so its centre is a mean and needn't be a level. Weight in a distant band can pull a mark far out, and the centre too.", "The shares of the highest filled and the lowest empty state are means over any states that are degenerate with them. Those within 0.3 eV can differ, since a flatter band nearby can outweigh that state.", "The rest of the states lies in shells that aren't named, such as most elements' outer s, or in no orbital, as between the atoms. Most metals' empty p shells aren't projected on, so their neighbours' counts and shares take in part of that weight.", "The empty d shell of Ca is projected on for the shares, and not for the counts.", "The d shell of Ca is wide enough to take in part of the neighbours' states, so its weight in the filled states can be too high.", "These states are calculated without spin–orbit coupling, which would split Hf 5d.", "The remaining notes are on the crystal's structure and ground state.", "The gap in r²SCAN is typically 20 to 30% too narrow, by our tests."], "values": {"filled_shells": {"Hf 5d": {"electrons_per_atom": 3.1, "centre_eV": -2.0, "lower_mark_eV": -3.5, "upper_mark_eV": -0.5}, "H 1s": {"electrons_per_atom": 1.4, "centre_eV": -2.56, "lower_mark_eV": -5.0, "upper_mark_eV": -0.7}}, "shares_within_0.3_eV_of_the_valence_band_top_percent": {"H 1s": 60, "Hf 5d": 34, "Ca 3d": 5, "the rest": 1}, "shares_within_0.3_eV_of_the_conduction_band_bottom_percent": {"Hf 5d": 53, "Ca 3d": 31, "H 1s": 10, "the rest": 6}, "shares_of_the_highest_filled_state_percent": {"H 1s": 60, "Hf 5d": 37, "Ca 3d": 2, "the rest": 1}, "shares_of_the_lowest_empty_state_percent": {"Hf 5d": 71, "Ca 3d": 17, "H 1s": 7, "the rest": 5}}, "structure": {"cell": {"a": 5.209, "b": 10.381, "c": 3.839}, "sites": [["Ca", "4d", 0, 0.3253, 0], ["Hf", "2a", 0, 0, 0.1294], ["H", "4c", 0.2518, 0, 0.4851], ["H", "4d", 0, 0.1567, 0.4264], ["H", "8e", 0.244, 0.3663, 0.4963]], "relaxed_in": "r²SCAN", "starting_structure": "a guess, made by putting other elements into another crystal's structure, and relaxing or resizing it with learned potentials"}, "ground_state": {"method": "r²SCAN", "program": "our DFT code", "energy_above_hull_meV_per_atom": 0, "magnetic_order": "none"}, "run_times": {"this_property": ["Our DFT code, r²SCAN single point with density of states, 2 runs (11 atoms, 7×7×7 k-mesh, 15×15×15 k-mesh for the density of states): 28 to 32 s each on 16 vCPUs (Intel Xeon).", "Of these, the runs added for the analysis of the shells (methods run: r²SCAN) used 8.5 vCPU-minutes.", "Of these, the runs added for the analysis of the band edges (methods run: r²SCAN) used 7.5 vCPU-minutes.", "A calculation may also rest on runs that weren't added for it."]}}